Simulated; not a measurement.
{"formula": "Cs3NbPo4", "space_group": "I-43m", "property": "band gap", "method": {"name": "HSE06, without phonons or spin–orbit coupling, but for the values that name the coupling", "program": "dft", "known_error": "We have no test against measurement on compounds of Po or At, and in our tests on 56 of Tl, Pb or Bi, HSE06 without spin–orbit coupling missed the measured gap by 0.5 eV on average, and was usually too wide."}, "notes": ["The change that spin–orbit coupling makes to the gap is from HSE06 made self-consistent with it.", "In our tests on 16 gaps under 4 eV, HSE06 with the coupling was 0.2 eV narrower than measured on average, and it can be 1 eV narrower in an ionic crystal.", "The remaining notes are on the crystal's structure and ground state.", "Nearly all the compounds of Po from which the hull is built are copies of like elements' compounds, so a missing competing phase is likelier than usual."], "values": {"band_gap_eV": 1.68, "gap_type": "direct", "valence_top_at": "H", "conduction_bottom_at": "H", "least_direct_gap_eV": 1.68, "band_gap_with_spin_orbit_eV": 1.18, "least_direct_gap_with_spin_orbit_eV": 1.18}, "structure": {"cell": {"a": 9.22}, "sites": [["Cs", "6b", 0, 0.5, 0.5], ["Nb", "2a", 0, 0, 0], ["Po", "8c", 0.1699, 0.1699, 0.1699]], "relaxed_in": "r²SCAN+rVV10", "starting_structure": "a guess, made by putting other elements into another crystal's structure, with its cell estimated from like compounds, by learned potentials and a fit to DFT's volumes"}, "ground_state": {"method": "r²SCAN+rVV10", "program": "dft", "energy_above_hull_meV_per_atom": 34, "band_gap_eV": 1.3, "band_gap_with_spin_orbit_eV": 0.85, "magnetic_order": "none"}, "run_times": {"this_property": ["HSE06 single point (8 atoms, 32 k-points): 23 s on 16 vCPUs (Intel Xeon).", "HSE06 single point with band energies (8 atoms, 3×3×3 k-mesh, bands at 2 k-points): 1.8 min on 16 vCPUs (Intel Xeon).", "HSE06+SOC single point with band energies (8 atoms, 3×3×3 k-mesh, bands at 2 k-points): 1.9 min on 32 vCPUs (AMD EPYC).", "Together these used 95 vCPU-minutes."]}}